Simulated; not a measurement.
{"film": "amorphous In–Ga oxide (In:Ga = 1:2)", "defect": "an oxygen vacancy", "series": "Oxygen vacancies in amorphous In–Ga oxide (In:Ga = 1:2), from site to site", "method": "Plane-wave PAW DFT in our DFT code, at the one k-point (¼, ¼, ¼) and at the film's own fixed lattice. r²SCAN found the structures, with the middle of a smooth cutoff at 330 eV in the searches and then at 540 eV. HSE06, DD-PBE0 and HISS are single points at those structures, at 510 eV. DD-PBE0 has 1/ε∞ = 0.284 of exact exchange, by the film's calculated ε∞, and HISS is a double range-separated hybrid. An even number of electrons was relaxed without spin, and then tested for a lower magnetic state in r²SCAN, but in the hybrids only at saddles with a narrow gap. \"HSE06, relaxed\" is no single point, but has each structure converged again in HSE06. At each charge DFT relaxed starting structures about the site, and for a full shell that stayed there a learned potential proposed more. The lowest form at the site was taken, which needn't be the lowest in the cell. Where hops were searched, it then settled, step by step, into any lower minimum that it reaches with its electrons kept, either over less than 0.2 eV or, if that minimum is no hop away, by a way no higher than its lowest hop. Values are for the settled form unless they say otherwise. A vacancy lies at that O site of the perfect film which is left over when all O are matched to those by the least movement, so it can move while trapped electrons stay on some of the same metals. An ionised one often settles at another site, and its main level then includes that move. Annealing, which wasn't done, would let an ionised one find lower sites and the glass close up further about it, and so raise its levels. A hop moves an O or H by over 1.5 Å to another site, or changes what an H is bonded to. It keeps any trapped electrons at every minimum and saddle on its way, and in r²SCAN has a barrier back of at least 0.15 eV. Its barrier is r²SCAN's highest saddle over the start, with no zero-point energy or correction for images. Where it has several, those within 0.1 eV of that one were tested too, and some lower ones, as where its prefactor is large. Its rate adds the waiting time over any of them that lengthens the wait by a quarter or more in some method. An untested one may still be the slowest. A rate is along that one way, and counts no time in any minimum but the start. A hop's end may fall further. A single hop may be undone, so these aren't the activation energies of diffusion. Climbing-image nudged elastic bands (NEBs) ran towards the likeliest neighbouring minima. A saddle was sought at each hump, and any that converged was relaxed down both sides, until saddles, or NEBs with no hump, joined the two ends, or a few rounds had run. The lowest hops found are given, with each sort of end in turn. Rates are from harmonic transition-state theory with quantum modes and no thermal expansion, times Skodje and Truhlar's tunnelling factor for a parabolic barrier. A prefactor is one saddle's rate divided by exp(−barrier/kT), so it includes the zero-point energy, which the barrier leaves out. Every method's rate has r²SCAN's prefactor, in which any other mode within 15 cm⁻¹ of zero counts as 15. The modes are the whole cell's, at the lower cutoff. Structures and charges are r²SCAN's. In, Ga and Zn count as bonded to O within 2.65, 2.35 and 2.5 Å, and to H within 2.45, 2.2 and 2.25. A bond to O is broken or made if it passes that by 0.15 Å on both sides. Coordinates are in Å from the O, the vacant site, the H or the middle of two H.", "film's_making": "The film is modelled by 8 cubic, periodic and stoichiometric cells of 180 atoms, with no surface and no hydrogen of their own. A learned potential cooled each from a melt, at 10 K/ps from 1,900 to 700 K, at no pressure. r²SCAN relaxed the cells to zero pressure, though a cube keeps a shear stress of about 1 GPa, and aged them: it put a vacancy (neutral, and +2) or a proton at each O, or a hydride beside each metal atom, relaxed, undid that and relaxed again, and kept any form that was over 0.04 eV lower with no O–O or metal–metal bond. A wider search can still find lower ones. A sputtered or ALD film isn't made so, and its structure may differ.", "known_errors": "At 34 sites r²SCAN's search was repeated with twice the effort and another seed. Of their 50 lowest barriers, 37 stayed within 0.05 eV. The rest moved by a median of 24%, and three several-fold, mostly as the defect began in another form. At the full cutoff and with opposite finite differences, 12 hops' r²SCAN prefactors moved by 0.08 of a decade (root mean square; 20%), but the harmonic approximation itself wasn't tested. Converged again in cells eight times as large, in r²SCAN at the lower cutoff, 61 barriers moved by 0.10 eV (root mean square; 12% of their mean), and most where the defect rearranges the film widely. Nine more had saddles whose filled level lay over r²SCAN's conduction edge or within 0.3 eV of it, and at least four of those ionised. Even with their electrons kept at the defect, the nine fell by 25% on average (17% in HSE06 at those structures), and two by over 75%. At the same structures, 31 r²SCAN barriers differed in VASP by 0.05 eV (root mean square; 6%). Against the RPA at the same structures, 36 barriers of defects with H were on average 12% lower in r²SCAN, and 7 to 8% in HSE06 and DD-PBE0, while HISS's scattered by 12%. For 24 of bare vacancies, the root mean square difference was 5% in HSE06 and DD-PBE0, 10% in r²SCAN and 14% in HISS. ", "lab_check": "We found no measured barrier or rate that is known to be this defect's, so these values are unchecked. Models of films' anneals and transistors' drift that were built on like calculations have missed their tests against measurements.", "cell": {"atoms": "In24 Ga48 O108", "side_Å": 12.97, "film's_density_g/cm³": 5.82}, "site": "cell 3, site 99 (Ga3), an O that was chosen at random, apart from its cell's others", "charges": [{"charge": "+2", "start": {"vacant_O_site_in_the_perfect_film": {"its_metals_(and_how_many_O_each_has)": "Ga at 1.88 Å (4 O), Ga at 1.91 Å (4 O), Ga at 1.95 Å (4 O)", "Bader_charge_e": -1.33, "electron's_potential_energy_over_the_mean_at_O_eV": -0.55}}, "search": "12 relaxations at neighbouring places, 20 NEBs and 21 saddles", "hops": [{"hop": "the vacancy moves", "saddles_on_the_way": 1, "film's_change": {"furthest_move": "O by 1.67 Å", "move_over_0.5_Å": "1 O and 1 Ga", "bonds_broken": "1 Ga–O", "bonds_made": "4 Ga–O"}, "saddle": {"its_unstable_mode_moves_most": "O", "moving_O's_metals": "Ga at 1.98 Å (5 O), Ga at 2.16 Å (4 O), Ga at 2.28 Å (4 O), In at 2.42 Å (5 O)", "atoms_within_3.5_Å_of_the_moving_O_xyz": "O 0.00 0.00 0.00; Ga 1.36 0.88 -1.14; Ga -0.48 -1.15 -1.76; Ga 0.83 -0.65 2.02; In -1.52 1.26 1.39; O 0.96 -0.29 -2.53; O -0.83 -0.11 2.70; O 0.37 2.44 -1.43; O 2.88 0.46 -0.14; O -0.27 -2.81 -1.08; O -3.12 -0.06 0.80; Ga -1.50 2.43 -1.53; O 0.77 -2.47 2.08; O 1.71 0.88 2.80; O -1.78 2.90 0.18", "imaginary_wavenumber_cm⁻¹": 132}, "end": {"metals_about_the_emptied_site": "InGa2"}, "end_over_the_start_eV": {"r²SCAN": -1.24, "HSE06": -1.23, "DD-PBE0": -1.21, "HISS": -1.12, "HSE06, relaxed": -1.24}, "barrier_eV": {"r²SCAN": 0.37, "HSE06": 0.42, "DD-PBE0": 0.45, "HISS": 0.55, "HSE06, relaxed": 0.41}, "barrier's_range_across_methods": {"eV": 0.18, "percent_of_their_mean": 41}, "zero-point_change_eV": -0.04, "rates": {"100 °C": {"prefactor_THz": 12.0, "log10_of_the_rate_per_second": {"r²SCAN": 8.1, "HSE06": 7.4, "DD-PBE0": 7.0, "HISS": 5.7, "HSE06, relaxed": 7.5}, "range_in_decades": 2.4}, "250 °C": {"prefactor_THz": 9.9, "log10_of_the_rate_per_second": {"r²SCAN": 9.4, "HSE06": 9.0, "DD-PBE0": 8.6, "HISS": 7.7, "HSE06, relaxed": 9.0}, "range_in_decades": 1.7}, "400 °C": {"prefactor_THz": 9.0, "log10_of_the_rate_per_second": {"r²SCAN": 10.2, "HSE06": 9.8, "DD-PBE0": 9.6, "HISS": 8.8, "HSE06, relaxed": 9.8}, "range_in_decades": 1.3}}}, {"hop": "the vacancy moves", "saddles_on_the_way": 2, "at_the_highest": "a rearrangement on the way", "film's_change": {"furthest_move": "O by 1.50 Å", "move_over_0.5_Å": "3 O and 1 Ga", "bonds_broken": "1 In–O and 2 Ga–O", "bonds_made": "2 In–O and 2 Ga–O"}, "saddle": {"its_unstable_mode_moves_most": "Ga", "moving_O's_metals": "Ga at 1.82 Å (4 O), In at 2.01 Å (5 O), In at 2.21 Å (6 O)", "atoms_within_3.5_Å_of_the_moving_O_xyz": "O 0.00 0.00 0.00; Ga 0.01 -0.69 1.68; In -1.09 1.06 -1.31; In 1.58 1.49 0.38; O 1.90 -0.28 1.80; O 0.66 2.34 -1.33; O -2.84 -0.39 -0.17; O 2.84 0.17 -0.70; O -0.99 -2.25 1.67; O 1.55 -2.71 0.00; Ga 0.82 -2.59 -1.63; O 0.56 2.73 1.83; O -2.19 0.83 2.38; Ga -2.62 -1.91 0.79; O -0.11 -0.24 3.47", "imaginary_wavenumber_cm⁻¹": 60}, "end": {"metals_about_the_emptied_site": "In2Ga"}, "end_over_the_start_eV": {"r²SCAN": 0.04, "HSE06": 0.05, "DD-PBE0": 0.06, "HISS": 0.11, "HSE06, relaxed": 0.06}, "barrier_eV": {"r²SCAN": 0.63, "HSE06": 0.65, "DD-PBE0": 0.66, "HISS": 0.69, "HSE06, relaxed": 0.66}, "barrier's_range_across_methods": {"eV": 0.06, "percent_of_their_mean": 9}, "zero-point_change_eV": -0.01, "other_saddles_that_slow_it": [{"over_r²SCAN's_highest_eV": {"r²SCAN": 0.0, "HSE06": 0.0, "DD-PBE0": 0.0, "HISS": 0.02}, "imaginary_wavenumber_cm⁻¹": 118, "zero-point_change_eV": -0.02, "prefactor_THz": {"100 °C": 5.6, "250 °C": 5.4, "400 °C": 5.3}}], "rates": {"100 °C": {"prefactor_THz": 4.7, "log10_of_the_rate_per_second": {"r²SCAN": 3.9, "HSE06": 3.6, "DD-PBE0": 3.5, "HISS": 2.9, "HSE06, relaxed": 3.5}, "range_in_decades": 1.0}, "250 °C": {"prefactor_THz": 4.7, "log10_of_the_rate_per_second": {"r²SCAN": 6.3, "HSE06": 6.1, "DD-PBE0": 6.0, "HISS": 5.6, "HSE06, relaxed": 6.0}, "range_in_decades": 0.7}, "400 °C": {"prefactor_THz": 4.7, "log10_of_the_rate_per_second": {"r²SCAN": 7.7, "HSE06": 7.5, "DD-PBE0": 7.4, "HISS": 7.1, "HSE06, relaxed": 7.4}, "range_in_decades": 0.6}}, "notes": ["Its rates count the other saddle given too, while the barrier and the prefactor beside them are those of r²SCAN's highest alone. A height over it is from single points at both saddles, as the search left them, with spin tested only at a narrow gap. Relaxed HSE06 takes HSE06's."]}, {"hop": "the vacancy moves", "saddles_on_the_way": 3, "at_the_highest": "a rearrangement on the way", "film's_change": {"furthest_move": "O by 2.66 Å", "move_over_0.5_Å": "3 O and 3 Ga", "bonds_broken": "3 In–O and 1 Ga–O", "bonds_made": "3 In–O and 5 Ga–O"}, "saddle": {"its_unstable_mode_moves_most": "Ga", "moving_O's_metals": "Ga at 1.79 Å (4 O), In at 2.05 Å (5 O)", "atoms_within_3.5_Å_of_the_moving_O_xyz": "O 0.00 0.00 0.00; Ga 1.03 1.02 1.04; In -1.56 0.22 -1.32; O 1.62 -2.11 0.31; Ga -0.10 -2.53 0.92; O -0.52 -2.56 -1.03; Ga 1.34 -1.97 -1.56; O -2.18 1.99 -0.42; O 2.84 1.04 0.05; O 0.43 -0.99 -2.89; O -0.26 -1.69 2.59; O 1.87 0.44 2.55; O 0.35 2.63 1.87; O -0.60 1.96 -2.55", "imaginary_wavenumber_cm⁻¹": 97}, "end": {"metals_about_the_emptied_site": "InGa2"}, "end_over_the_start_eV": {"r²SCAN": -0.14, "HSE06": -0.02, "DD-PBE0": 0.02, "HISS": 0.2, "HSE06, relaxed": -0.07}, "barrier_eV": {"r²SCAN": 0.65, "HSE06": 0.75, "DD-PBE0": 0.82, "HISS": 1.04, "HSE06, relaxed": 0.75}, "barrier's_range_across_methods": {"eV": 0.39, "percent_of_their_mean": 49}, "zero-point_change_eV": -0.09, "other_saddles_that_slow_it": [{"over_r²SCAN's_highest_eV": {"r²SCAN": -0.07, "HSE06": -0.01, "DD-PBE0": 0.01, "HISS": 0.08}, "imaginary_wavenumber_cm⁻¹": 70, "zero-point_change_eV": -0.11, "prefactor_THz": {"100 °C": 690.0, "250 °C": 430.0, "400 °C": 360.0}}], "rates": {"100 °C": {"prefactor_THz": 320.0, "log10_of_the_rate_per_second": {"r²SCAN": 5.8, "HSE06": 4.2, "DD-PBE0": 3.3, "HISS": -0.3, "HSE06, relaxed": 4.2}, "range_in_decades": 6.1}, "250 °C": {"prefactor_THz": 220.0, "log10_of_the_rate_per_second": {"r²SCAN": 8.1, "HSE06": 6.9, "DD-PBE0": 6.3, "HISS": 3.8, "HSE06, relaxed": 7.0}, "range_in_decades": 4.3}, "400 °C": {"prefactor_THz": 190.0, "log10_of_the_rate_per_second": {"r²SCAN": 9.4, "HSE06": 8.5, "DD-PBE0": 7.9, "HISS": 6.0, "HSE06, relaxed": 8.5}, "range_in_decades": 3.4}}, "notes": ["Its rates count the other saddle given too, while the barrier and the prefactor beside them are those of r²SCAN's highest alone. A height over it is from single points at both saddles, as the search left them, with spin tested only at a narrow gap. Relaxed HSE06 takes HSE06's."]}]}, {"charge": "0", "start": {"vacant_O_site_in_the_perfect_film": {"its_metals_(and_how_many_O_each_has)": "Ga at 1.88 Å (4 O), Ga at 1.91 Å (4 O), Ga at 1.95 Å (4 O)", "Bader_charge_e": -1.33, "electron's_potential_energy_over_the_mean_at_O_eV": -0.55}, "trapped_electrons": {"of_the_highest_filled_level": "Ga with 3 O has 25% (and gains 0.71 e), Ga with 4 O has 17% (and gains 0.45 e)", "closest_of_those_metals": "Ga–Ga at 2.68 Å, against 3.36 in the perfect film"}}, "search": "13 relaxations at neighbouring places, 22 NEBs and 27 saddles", "ionising": "It can give electrons to the conduction band. In r²SCAN the lowest such way found has its top 0.44 eV over the start. That is only an upper bound, and has no rate, since the band lies well over its true edge at this k-point. That way is lower than any hop that was found at this charge, so in r²SCAN it would probably ionise first.", "hops": [{"hop": "the vacancy moves", "saddles_on_the_way": 2, "film's_change": {"furthest_move": "O by 2.06 Å", "move_over_0.5_Å": "8 O, 3 Ga and 1 In", "bonds_broken": "4 In–O and 4 Ga–O", "bonds_made": "4 In–O and 3 Ga–O"}, "saddle": {"its_unstable_mode_moves_most": "O", "moving_O's_metals": "Ga at 1.84 Å (5 O), Ga at 1.87 Å (3 O)", "atoms_within_3.5_Å_of_the_moving_O_xyz": "O 0.00 0.00 0.00; Ga 1.26 0.66 1.18; Ga -1.28 -1.29 0.44; Ga 1.61 0.43 -1.87; Ga -1.32 2.09 0.59; O 0.60 2.44 0.73; O 0.13 -0.19 -2.80; O 2.51 1.21 -0.42; O 0.46 0.31 2.87; O -1.85 -2.00 -1.23; O -0.48 -2.83 1.16; Ga -0.91 -1.71 -2.80; O -3.11 1.39 0.49", "imaginary_wavenumber_cm⁻¹": 170}, "end": {"trapped_electrons": {"of_the_highest_filled_level": "Ga with 3 O has 21% (and gains 0.63 e), Ga with 3 O has 21% (and gains 0.58 e)", "closest_of_those_metals": "Ga–Ga at 2.49 Å, against 3.47 in the perfect film"}, "metals_about_the_emptied_site": "In2Ga2"}, "end_over_the_start_eV": {"r²SCAN": -0.8, "HSE06": -0.92, "DD-PBE0": -0.98, "HISS": -1.18, "HSE06, relaxed": -0.89}, "barrier_eV": {"r²SCAN": 0.76, "HSE06": 0.74, "DD-PBE0": 0.72, "HISS": 0.67, "HSE06, relaxed": 0.73}, "barrier's_range_across_methods": {"eV": 0.09, "percent_of_their_mean": 13}, "zero-point_change_eV": 0.01, "rates": {"100 °C": {"prefactor_THz": 4.3, "log10_of_the_rate_per_second": {"r²SCAN": 2.3, "HSE06": 2.7, "DD-PBE0": 2.9, "HISS": 3.6, "HSE06, relaxed": 2.7}, "range_in_decades": 1.3}, "250 °C": {"prefactor_THz": 4.8, "log10_of_the_rate_per_second": {"r²SCAN": 5.3, "HSE06": 5.6, "DD-PBE0": 5.8, "HISS": 6.2, "HSE06, relaxed": 5.6}, "range_in_decades": 0.9}, "400 °C": {"prefactor_THz": 5.1, "log10_of_the_rate_per_second": {"r²SCAN": 7.0, "HSE06": 7.2, "DD-PBE0": 7.3, "HISS": 7.7, "HSE06, relaxed": 7.2}, "range_in_decades": 0.7}}}]}], "note_on_the_runs": "A run of rough relaxations has up to four, with the time of all and the steps of the longest.", "run_times": ["rough r²SCAN relaxations of a search, in our DFT code, 7 runs (179 atoms): 49 to 446 s each on 8 vCPUs (AMD EPYC).", "rough r²SCAN bands, with their saddles and descents, in our DFT code, 42 runs (179 atoms): 120 to 1,962 s each on 8 vCPUs (AMD EPYC, Intel Xeon).", "r²SCAN saddle search and single point, in our DFT code, 5 runs (179 atoms): 222 to 814 s each on 8 vCPUs (AMD EPYC, Intel Xeon).", "single points in HSE06, DD-PBE0, HISS, with the search for lower states, in our DFT code, 8 runs (179 atoms): 719 to 2,105 s each on 16 vCPUs (AMD EPYC, Intel Xeon).", "HSE06 saddle search and single point, in our DFT code, 3 runs (179 atoms): 695 to 931 s each on 16 vCPUs (AMD EPYC).", "r²SCAN relaxation and single point, in our DFT code, 4 runs (179 atoms): 168 to 438 s each on 8 vCPUs (AMD EPYC, Intel Xeon).", "HSE06 relaxation and single point, in our DFT code, 4 runs (179 atoms): 558 to 1,443 s each on 16 vCPUs (AMD EPYC, Intel Xeon).", "the whole cell's rough r²SCAN force constants, by finite differences, in our DFT code, 6 runs (179 atoms): 12,733 to 53,938 s each on 4 vCPUs (AMD EPYC, Intel Xeon).", "HSE06 saddle search and single point, in our DFT code (179 atoms): 29 s on one H100.", "the whole cell's rough r²SCAN force constants, by finite differences, in our DFT code, 3 runs (179 atoms): 185 to 192 s each on one H100.", "single points in r²SCAN, HSE06, DD-PBE0, HISS, with the search for lower states, in our DFT code, 5 runs (179 atoms): 40 to 100 s each on one H100."]}